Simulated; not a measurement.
{"formula": "V3Ir5", "space_group": "Amm2", "property": "plasma frequency and Fermi velocity", "method": {"name": "r²SCAN", "program": "The DFT code and BoltzTraP2 26.3.1", "known_error": "In our tests on 28 metals, its plasma frequencies missed the measured ones by 13% in the median and were mostly too high, most of all in the magnets Fe and FeSn, at 1.7 and 2.6 times the measured."}, "notes": ["BoltzTraP2 interpolated the bands from 14788 irreducible k-points. The sums over the Fermi surface are at 300 K, without spin–orbit coupling, averaged over magnetic domains. The plasma frequency is Drude's, unscreened. All electrons are taken to have one mean free path λ, which isn't calculated. Correlations that make electrons heavier are left out.", "These are the figures of the magnetic order that is given, and can change much with that order.", "The remaining notes are on the crystal's structure and ground state.", "r²SCAN can give a metal moments that are too large, or that the real one lacks, and can choose the wrong order."], "structure": {"cell": {"a": 4.335, "b": 5.442, "c": 9.339}, "sites": [["V", "2a", 0, 0, 0], ["V", "2a", 0, 0, 0.4946], ["V", "2b", 0.5, 0, 0.6704], ["Ir", "2b", 0.5, 0, 0.1648], ["Ir", "4d", 0, 0.2506, 0.7417], ["Ir", "4e", 0.5, 0.2511, 0.4186]], "relaxed_in": "r²SCAN", "starting_structure": "a guess, made by putting other elements into another crystal's structure, and relaxing or resizing it with learned potentials"}, "values": {"plasma_frequency_eV": 3.26, "rms_fermi_velocity_1e5_m_per_s": 3.27, "resistivity_times_mean_free_path_1e-16_ohm_m2": 16.6, "lowest_plasma_frequency_eV": 2.78, "highest_plasma_frequency_eV": 3.69, "resistivity_times_mean_free_path_along_best_axis_1e-16_ohm_m2": 12.5, "resistivity_times_mean_free_path_along_worst_axis_1e-16_ohm_m2": 23.5}, "ground_state": {"method": "r²SCAN", "program": "dft", "energy_above_hull_meV_per_atom": 27, "magnetic_order": "antiferromagnetic"}, "notes_on_the_results": {"notes": ["The plasma frequency is 3.69 eV along a, 3.24 along c and 2.78 along b, with a root mean square of 3.26. On their own k-mesh, these sums have 0.52 states per eV and atom at the Fermi level.", "The resistivity times λ is 12.5 × 10⁻¹⁶ Ω m² along a, 17.1 along c and 23.5 along b, with a harmonic mean of 16.6."]}, "run_times": {"this_property": ["r²SCAN single point with band energies, 62 runs (16 atoms, 480 k-points, spin-polarised): from 77 s (bands at 102 k-points) to 3.0 min (bands at 423 k-points) on 16 vCPUs (AMD EPYC), summing to 2.3 h.", "BoltzTraP2, band interpolation and Boltzmann transport, 4 runs (16 atoms): from 4 s (20 bands, 102 irreducible k-points) to 18 s (22 bands, 1,870 irreducible k-points) on 4 vCPUs (Intel Xeon), summing to 33 s.", "BoltzTraP2, band interpolation and Boltzmann transport, 2 runs (16 atoms, 22 bands): 4.5 min (5,240 irreducible k-points) and 19 min (14,788 irreducible k-points) on 32 vCPUs.", "Together these used 50 vCPU-hours."]}}